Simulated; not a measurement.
{"material": "amorphous Ge₃₅Sb₇Te₃₁.₉S₂₆.₁", "family": "chalcogenide glasses", "design": {"Ge": 35, "As": 0, "Sb": 7, "Si": 0, "Ga": 0, "chalcogens": {"Te": 55, "S": 45}}, "nominal_atomic_percent": {"Ge": 35, "Sb": 7, "Te": 31.9, "S": 26.1}, "method": "One small cell of this glass, which a learned potential quenched from the melt. r²SCAN-D3 in the DFT code relaxed the atoms without spin, in a cell whose volume the potential had set, and HSE06 was run on the result. A gap lies between a cell's highest filled and lowest empty levels at Γ. The gap without tail states leaves about four orbitals per hundred atoms out of each band. The formation energy is from the elements' crystals, with no correction. The quench is many orders of magnitude faster than any real melt's, and the glass has no hydrogen or pores, so a deposited film may be denser or lighter. This composition may crystallise or unmix when it is really melted. In tests r²SCAN-D3 lowered the potential's resting cells by 20 to 75 meV/atom, so the potential's structures are approximate.", "check_against_measurements": "None of these values has been checked against measurements.", "atoms_in_the_cell": {"Ge": 28, "S": 21, "Sb": 4, "Te": 25}, "shows_crystalline_order": false, "formation_energy_ev_per_atom": -0.073, "r2scan_gap_ev": 0.557, "r2scan_gap_without_tail_states_ev": 1.169, "hse06_gap_ev": 0.873, "hse06_gap_without_tail_states_ev": 1.559, "relaxation": {"converged": true, "steps": 10, "energy_change_ev": -1.613, "largest_force_left_ev_per_angstrom": 0.043}, "structure_from_the_learned_potential": {"cubic_cell_side_angstrom": 13.278, "positions_angstrom": {"Ge": [[5.511, 8.585, 6.208], [9.929, 5.107, 5.158], [5.193, 9.496, 1.135], [4.938, 5.75, 4.52], [9.871, 3.21, 1.718], [8.123, 2.013, 7.344], [13.099, 3.138, 3.267], [11.861, 4.607, 11.188], [4.473, 3.64, 12.635], [8.817, 10.44, 5.439], [11.505, 1.53, 9.566], [5.587, 3.742, 7.312], [0.807, 11.078, 0.85], [6.26, 3.896, 2.301], [7.036, 0.434, 4.554], [2.198, 3.647, 4.238], [2.018, 7.056, 6.42], [11.712, 8.157, 5.361], [12.857, 11.281, 6.063], [8.525, 7.61, 12.248], [11.388, 9.141, 0.137], [4.204, 7.197, 11.313], [13.049, 6.96, 2.311], [0.817, 4.02, 13.021], [12.457, 5.979, 8.267], [0.05, 1.624, 0.01], [1.515, 13.001, 8.214], [4.303, 0.59, 6.215]], "S": [[10.903, 7.486, 1.507], [4.937, 1.607, 11.829], [6.308, 4.68, 0.058], [12.659, 4.639, 1.522], [9.801, 8.747, 4.353], [7.113, 3.512, 5.719], [11.525, 7.92, 7.569], [4.861, 1.004, 4.017], [12.819, 6.551, 10.406], [12.144, 6.127, 4.502], [2.511, 5.992, 4.185], [0.068, 9.534, 4.7], [10.103, 9.095, 11.581], [5.672, 7.93, 4.086], [3.671, 2.692, 7.049], [3.614, 12.84, 8.993], [3.931, 10.158, 6.452], [6.589, 0.102, 6.91], [1.02, 5.167, 7.33], [13.175, 1.111, 2.196], [6.768, 2.997, 9.015]], "Sb": [[4.596, 10.555, 8.817], [10.451, 12.543, 5.9], [7.441, 1.693, 11.92], [3.858, 13.166, 0.96]], "Te": [[2.962, 3.261, 1.498], [7.697, 9.345, 7.488], [1.629, 12.929, 12.357], [10.06, 12.712, 8.673], [10.72, 2.611, 4.39], [9.433, 5.081, 12.263], [2.644, 8.755, 9.855], [2.779, 11.058, 2.612], [0.817, 1.872, 9.477], [10.954, 1.311, 12.163], [7.682, 12.171, 11.452], [7.648, 1.498, 1.554], [3.716, 7.367, 0.588], [10.722, 3.954, 8.587], [1.26, 0.032, 5.612], [4.683, 6.274, 7.39], [0.155, 10.829, 8.599], [3.322, 4.819, 10.631], [7.703, 8.527, 1.264], [7.045, 11.165, 3.704], [11.536, 11.389, 1.418], [8.563, 5.377, 2.743], [6.645, 7.579, 10.41], [0.632, 8.826, 12.795], [5.15, 11.279, 12.326]]}}, "structure_relaxed_by_dft": {"cubic_cell_side_angstrom": 13.278, "positions_angstrom": {"Ge": [[5.679, 8.606, 6.248], [9.757, 5.193, 5.113], [5.208, 9.621, 1.468], [4.91, 5.711, 4.595], [9.885, 3.507, 1.541], [8.112, 2.139, 7.41], [13.059, 3.091, 3.353], [11.726, 4.59, 11.165], [4.483, 3.679, 12.642], [8.857, 10.397, 5.48], [11.581, 1.528, 9.389], [5.692, 3.882, 7.36], [0.523, 11.175, 0.779], [6.34, 3.812, 2.304], [7.193, 0.588, 4.547], [2.349, 3.369, 4.166], [1.975, 6.887, 6.212], [11.653, 8.119, 5.335], [12.875, 11.25, 6.145], [8.44, 7.568, 12.424], [11.314, 9.141, 13.237], [4.331, 7.259, 11.43], [13.002, 6.995, 2.22], [0.71, 4.12, 13.048], [12.516, 5.942, 8.289], [13.17, 1.726, 0.027], [1.603, 12.749, 8.252], [4.398, 0.652, 6.186]], "S": [[10.914, 7.492, 1.369], [4.853, 1.558, 11.943], [6.324, 4.624, 0.047], [12.598, 4.604, 1.601], [9.787, 8.719, 4.322], [7.177, 3.648, 5.739], [11.514, 7.836, 7.562], [4.967, 0.993, 3.976], [12.795, 6.522, 10.402], [12.065, 6.168, 4.373], [2.507, 5.776, 4.157], [0.045, 9.489, 4.787], [10.019, 8.858, 11.435], [5.589, 7.925, 4.153], [3.792, 2.853, 6.983], [3.624, 12.754, 9.192], [4.256, 10.288, 6.54], [6.614, 0.253, 6.931], [0.967, 5.068, 7.253], [12.852, 1.12, 2.168], [6.835, 3.234, 9.101]], "Sb": [[4.83, 10.616, 8.939], [10.504, 12.494, 5.786], [7.37, 1.577, 12.07], [3.754, 13.238, 0.93]], "Te": [[2.821, 3.127, 1.424], [7.872, 9.155, 7.545], [1.494, 13.075, 12.383], [10.151, 12.774, 8.546], [10.691, 2.715, 4.505], [9.334, 4.97, 12.299], [2.871, 8.727, 9.804], [2.506, 11.079, 2.452], [0.852, 1.842, 9.139], [10.985, 0.92, 11.9], [7.632, 12.02, 12.016], [7.76, 1.501, 1.597], [3.874, 7.425, 0.685], [10.661, 3.994, 8.566], [1.643, 12.871, 5.65], [4.589, 6.354, 7.383], [0.159, 10.639, 8.636], [3.392, 4.897, 10.684], [7.868, 9.052, 1.232], [7.106, 11.22, 3.791], [11.193, 11.411, 1.231], [8.493, 5.525, 2.689], [6.714, 7.525, 10.452], [0.504, 9.057, 12.553], [5.015, 11.192, 12.43]]}}, "run_times": ["a learned potential's quench at 0.5 K/ps in LAMMPS, 4 melts to a run, 4 runs (399 to 401 atoms): 8,792 to 9,009 s each on 4 vCPUs (AMD EPYC).", "a learned potential's quench of 6 small cells in LAMMPS (81 atoms): 309 s on 4 vCPUs (AMD EPYC).", "r²SCAN-D3 relaxation, 6 runs (78 to 82 atoms): 78 to 334 s each on 16 vCPUs (AMD EPYC, Intel Xeon).", "r²SCAN-D3 single point, 6 runs (78 to 82 atoms): 8 to 14 s each on 16 vCPUs (AMD EPYC).", "HSE06 single point, 6 runs (78 to 82 atoms): 26 to 42 s each on 16 vCPUs (AMD EPYC)."]}